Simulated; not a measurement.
{"property": "nucleation of a metal on a surface: a small cluster, flat against heaped", "metal": "Zn", "atoms": 2, "substrate": "bare β-Si₃N₄(0001)", "series": ["Zn clusters on bare β-Si₃N₄(0001), by the number of atoms", "Clusters of 2 atoms on bare β-Si₃N₄(0001), by the metal", "Clusters of 2 Zn atoms, by the substrate"], "slab": "The slab was cut from the bulk crystal, with five atomic planes. Its lowest layers are held at the bulk's places, and their cut bonds are capped with H. Its top was annealed with the learned potential PET-MAD-S 1.6, and r²SCAN+rVV10 then chose among several forms. Its cell has 123 atoms. This is the cleaved face, whose threefold Si and twofold N atoms have states in the gap. The crystal's own narrow channels run straight through the slab, to its held back. So a structure in which the slab's atoms have moved far can count some of that gain as binding.", "method": "Plane-wave PAW DFT, with a dipole correction, a 2×2 k-mesh and 0.03 eV of Gaussian smearing, from which the energies are extrapolated to none. r²SCAN+rVV10 (cutoff 510 eV) chose the structures. PBEsol (510 eV) and rev-vdW-DF2 (510 eV) relaxed those again wherever they give a value, with no wider search. All are on r²SCAN+rVV10's lattice. HSE06+D3(BJ) (510 eV) gives single points on r²SCAN+rVV10's structures. In the DFT code each final energy had a search for lower electronic states with collinear spins, which doesn't try every magnetic order. There is no spin–orbit, zero-point or thermal term, and no vibrations were calculated. The free atom is in each method's lowest state, which needn't be the real atom's.", "search": "The learned potentials PET-MAD-S v1.6.0 and PET-OMat-S v1.0.0 (with D3) and a third one relaxed 406 random, grown and altered starts, some of them as deep as the lone adatom, and any that split or came within 4.3 Å of its periodic image was dropped. r²SCAN+rVV10 at 450 eV on a 1×1 k-mesh shifted off Γ began to relax 15 of their low structures, and went on with 6, of which 2 had the full settings. A potential also chose some of the relaxations' steps, but every structure here ends on DFT's own forces (at most 0.06 eV/Å, or 0.08 in the other relaxed methods). PBEsol's values for the lone adatom are from another structure, which another search had chosen, and which is 0.11 eV lower in that method. rev-vdW-DF2's values for the lone adatom are from another structure, which another search had chosen, and which is 0.36 eV lower in that method. The lone adatom was relaxed from a structure that another search had found.", "definitions": "A cluster is heaped if an atom sits on top of others, or stands over 1.2 Å above one and clearly further from the slab, so an upright one counts. Any other is called flat, and can be tilted, puckered or even three-dimensional. Either may be a saddle. One under which a bond of the slab has parted counts apart, as reacted. Reactions, alloying and defects weren't searched for. But for their difference, the energies are of the lower of flat and heaped, and a positive binding is a gain.", "known_errors": "This method missed our own marks against measurements. In r²SCAN+rVV10, dimers' binding on metals had a median error of 47% (0.09 eV; always guessing the measured median gives 34%), too strong in 6 of 14, with the right sign in 10 of 11 changes over 0.1 eV. Lone atoms' binding, nearly all on metals, had a median error of 26% (0.53 eV; always guessing the measured median gives 15%), too strong in 21 of 26, with the right sign in 48 of 62 changes over 0.1 eV. Whether the flat cluster of six is the lower gave the observed wetting in 50 of 59 pairs, and wrongly said 'wets' in 9 and 'does not wet' in 0, while guessing that metals alone are wetted gets 50. No nitride, silica or passivated face was among these. A search of twice the effort from another seed, on 25 random pairs of this sort, ended over 0.1 eV lower for 8 of 129 structures and as much higher for 1 (by at most 1.2 eV, or 11% of that one's binding against free atoms). It found 6 forms that the first hadn't, and missed 3. With a denser mesh (and a metal one layer thicker) or a wider sheet, the binding per atom of 12 clusters of four against free atoms moved by at most 0.09 eV (2%). Heaped less flat moved by at most 0.11 eV (10% of its mean size), but for one case whose new search missed the lowest heap, by 2.0 eV.", "doubts": ["Some of these results are doubtful; see the notes after them."], "note": "Its flat form's atoms differ in height by 1.2 Å, so that form isn't a level layer.", "energies_eV": {"binding per atom, against lone adatoms": {"r²SCAN+rVV10": -0.05, "PBEsol": -0.07, "rev-vdW-DF2": -0.2, "HSE06+D3(BJ)": 0.02}, "binding of the last atom, against a lone adatom": {"r²SCAN+rVV10": -0.11, "PBEsol": -0.13, "rev-vdW-DF2": -0.41, "HSE06+D3(BJ)": 0.03}, "energy per atom over the bulk metal": {"r²SCAN+rVV10": -0.15, "PBEsol": -0.02, "rev-vdW-DF2": -0.09}, "binding per atom, against free atoms": {"r²SCAN+rVV10": 1.83, "PBEsol": 1.6, "rev-vdW-DF2": 1.19, "HSE06+D3(BJ)": 1.76}}, "agreement_on_the_sign": {"binding per atom, against lone adatoms": "too close to tell, as a value is within 0.04 eV of zero"}, "forms_not_found": {"heaped": "Of the heaped structures that r²SCAN+rVV10 followed, 2 became flat."}, "structures_in_r²SCAN+rVV10": {"surface_cell_ang": [[13.16, 0.0], [-6.58, 11.4]], "flat": {"shape": "a line", "raised_atoms": 0, "distances_between_neighbours_ang": [3.0], "each_atom's_nearest_in_the_slab_ang": ["N 2.04, Si 2.32", "N 1.99, N 2.02, N 2.20"], "heights_over_the_clean_slab's_highest_atom_but_H_ang": [0.97, -0.21], "largest_move_of_a_slab_atom_but_H_ang": 0.39, "bader_charge_e": 1.61, "atoms'_Hirshfeld_moments_muB": [0.0, 0.1], "moment_of_the_cell_muB": 2.0, "highest_filled_and_lowest_empty_level_on_the_mesh_from_the_vacuum_eV": [-4.91, -3.48], "binding_within_the_cluster_lifted_off_and_frozen_eV": 0.08, "binding_of_that_frozen_cluster_to_the_slab_eV": 3.58, "distance_to_its_periodic_image_ang": 10.5, "atoms_from_its_middle_ang": ["Zn -0.92 1.03 0.59", "Zn 0.92 -1.03 -0.59"], "nearest_slab_atoms_ang": ["N 2.73 -1.85 -0.68", "N -0.79 -2.12 -0.68", "N 0.70 1.16 -0.65", "Si -1.78 -0.77 -0.61", "Si 2.01 -3.39 -0.59", "Si 2.44 1.22 -0.58", "Si -0.27 1.43 -2.10", "N -1.39 0.10 -2.12", "N 1.11 -3.50 -2.11", "N 2.91 0.48 -2.10", "N -3.47 1.82 -0.60", "Si 3.52 -1.16 -2.03", "Si -0.59 -3.17 -2.03", "N -1.27 2.83 -1.99"]}}, "states_in_HSE06+D3(BJ)": {"flat": {"moment_of_the_cell_muB": 2.0, "highest_filled_and_lowest_empty_level_on_the_mesh_from_the_vacuum_eV": [-5.22, -3.18]}, "clean slab": {"band_edges_from_the_vacuum_on_a_3x3_mesh_through_Gamma_eV": [-6.75, -3.02]}}, "lone_adatom": {"binding_against_the_free_atom_eV": {"r²SCAN+rVV10": 1.89, "PBEsol": 1.67, "rev-vdW-DF2": 1.4, "HSE06+D3(BJ)": 1.74}, "in_r²SCAN+rVV10": {"each_atom's_nearest_in_the_slab_ang": ["N 2.01, N 2.02, N 2.08"], "heights_over_the_clean_slab's_highest_atom_but_H_ang": [-0.15], "largest_move_of_a_slab_atom_but_H_ang": 0.4, "bader_charge_e": 1.1, "atoms'_Hirshfeld_moments_muB": [-0.1], "moment_of_the_cell_muB": -2.0, "highest_filled_and_lowest_empty_level_on_the_mesh_from_the_vacuum_eV": [-5.23, -3.56]}}, "free_atom's_unpaired_electrons": {"r²SCAN+rVV10": 0.0, "PBEsol": 0.0, "rev-vdW-DF2": 0.0, "HSE06+D3(BJ)": 0.0}, "bulk_metal_cohesive_energy_eV": {"r²SCAN+rVV10": 1.69, "PBEsol": 1.58, "rev-vdW-DF2": 1.1}, "clean_slab_in_r²SCAN+rVV10": {"band_edges_from_the_vacuum_on_a_3x3_mesh_through_Gamma_eV": [-6.19, -3.34]}, "notes_on_the_results": {"doubts": ["The lone adatom is only metastable. A separate search found one that stretches or opens a bond of the surface, and is more strongly bound by 0.45 eV in PBEsol (21% of its binding)."]}, "run_times": ["relaxations with a learned potential, and not DFT, 5 runs (124 to 125 atoms): 1 to 11 s each on one shared H100.", "search for a cluster's structures on the learned potential PET-MAD-S v1.6.0, 2 runs (124 to 125 atoms): 242 to 1,247 s each on 8 vCPUs (AMD EPYC, Intel Xeon).", "search for a cluster's structures on the learned potential PET-OMat-S v1.0.0, 2 runs (124 to 125 atoms): 153 to 675 s each on 8 vCPUs (AMD EPYC, Intel Xeon).", "r²SCAN+rVV10 points of a first look at a cluster, in the DFT code, 9 runs (124 to 125 atoms): 9 to 18 s each on one H100.", "r²SCAN+rVV10 points of a first look at a cluster (first steps chosen on PET-MAD-S v1.6.0, corrected to them), in the DFT code, 8 runs (124 to 125 atoms): 21 to 32 s each on one H100.", "r²SCAN+rVV10 points of a first look at a cluster (first steps chosen on PET-OMat-S v1.0.0, corrected to them), in the DFT code, 6 runs (124 to 125 atoms): 17 to 28 s each on one H100.", "r²SCAN+rVV10 points that relax a cluster (first steps chosen on PET-OMat-S v1.0.0, corrected to them), in the DFT code, 2 runs (125 atoms): 14 to 21 s each on one H100.", "r²SCAN+rVV10 points that relax a cluster, in the DFT code, 4 runs (124 to 125 atoms): 10 to 48 s each on one H100.", "r²SCAN+rVV10 points that relax a cluster (first steps chosen on PET-MAD-S v1.6.0, corrected to them), in the DFT code, 3 runs (124 to 125 atoms): 15 to 68 s each on one H100.", "r²SCAN+rVV10 points that relax a cluster, with the search for lower states (first steps chosen on PET-MAD-S v1.6.0, corrected to them), in the DFT code, 3 runs (124 to 125 atoms): 24 to 59 s each on one H100.", "search for a cluster's structures at the lone adatom's depth, on the learned potential PET-MAD-S v1.6.0 (125 atoms): 116 s on 16 vCPUs (Intel Xeon).", "search for a cluster's structures at the lone adatom's depth, on the learned potential PET-OMat-S v1.0.0 (125 atoms): 148 s on 16 vCPUs (AMD EPYC).", "PBEsol points that relax a cluster, with the search for lower states (first steps chosen on PET-MAD-S v1.6.0, corrected to them), in the DFT code, 2 runs (124 to 125 atoms): 22 to 38 s each on one H100.", "rev-vdW-DF2 points that relax a cluster, with the search for lower states (first steps chosen on PET-MAD-S v1.6.0, corrected to them), in the DFT code, 2 runs (124 to 125 atoms): 30 to 46 s each on one H100.", "HSE06+D3(BJ) single point of a cluster on its slab, with the search for lower states, in the DFT code, 3 runs (124 to 125 atoms): 46 to 62 s each on one H100.", "r²SCAN+rVV10 single points of a cluster lifted off its slab, with the search for lower states, in the DFT code (2 atoms): 12 s on one H100.", "r²SCAN+rVV10 relaxation of a clean slab (123 atoms): 102 s on 16 vCPUs (AMD EPYC).", "test of whether clusters break a slab's bonds, on the learned potential PET-MAD-S v1.6.0 (127 atoms): 357 s on 4 vCPUs (AMD EPYC).", "test of whether clusters break a slab's bonds, on the learned potential PET-OMat-S v1.0.0 (127 atoms): 263 s on 4 vCPUs (AMD EPYC).", "drawing of a cluster's random starts, 14 runs (124 to 129 atoms): 2 to 6 s each on 4 vCPUs (AMD EPYC, Intel Xeon).", "PBEsol relaxation of a clean slab, 2 runs (123 atoms): 16 to 69 s each on 16 vCPUs (AMD EPYC).", "rev-vdW-DF2 relaxation of a clean slab, 2 runs (123 atoms): 26 to 96 s each on 16 vCPUs (AMD EPYC).", "r²SCAN+rVV10 points that relax a cluster, with the search for lower states, in the DFT code (124 atoms): 33 s on one H100.", "PBEsol points that relax a cluster, with the search for lower states, in the DFT code (124 atoms): 29 s on one H100.", "rev-vdW-DF2 points that relax a cluster, with the search for lower states, in the DFT code (124 atoms): 26 s on one H100.", "r²SCAN+rVV10 single point of a clean slab, with the search for lower states, in the DFT code (123 atoms): 106 s on 16 vCPUs (AMD EPYC).", "r²SCAN+rVV10 states of a free atom in the DFT code (1 atoms): 29 s on 8 vCPUs (AMD EPYC).", "r²SCAN+rVV10 relaxation of a bulk metal in the DFT code (2 atoms): 12 s on 8 vCPUs (AMD EPYC).", "r²SCAN+rVV10 single point of a clean slab, for its band edges, in the DFT code (123 atoms): 8 s on one H200.", "PBEsol single point of a clean slab, with the search for lower states, in the DFT code (123 atoms): 71 s on 16 vCPUs (AMD EPYC).", "PBEsol states of a free atom in the DFT code (1 atoms): 13 s on 8 vCPUs (AMD EPYC).", "PBEsol relaxation of a bulk metal in the DFT code (2 atoms): 9 s on 8 vCPUs (AMD EPYC).", "rev-vdW-DF2 single point of a clean slab, with the search for lower states, in the DFT code (123 atoms): 98 s on 16 vCPUs (AMD EPYC).", "rev-vdW-DF2 states of a free atom in the DFT code (1 atoms): 20 s on 8 vCPUs (AMD EPYC).", "rev-vdW-DF2 relaxation of a bulk metal in the DFT code (2 atoms): 12 s on 8 vCPUs (AMD EPYC).", "HSE06+D3(BJ) single point of a clean slab, with the search for lower states, in the DFT code (123 atoms): 38 s on one H100.", "HSE06+D3(BJ) states of a free atom in the DFT code (1 atoms): 50 s on 8 vCPUs (AMD EPYC).", "HSE06+D3(BJ) single point of a clean slab, for its band edges, in the DFT code (123 atoms): 11 s on one H100."]}